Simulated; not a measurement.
{"reaction": "TaH2Br3 + SiH4 → TaH3Br2 + SiH3Br", "what": "Exchange of ligands in the gas: Br on Ta changes places with H on the Si of SiH4.", "about": "One reaction of two uncharged molecules in the gas. The first is a precursor for atomic layer or chemical vapour deposition, a fragment of one or the product of its earlier exchanges, and the other a co-reactant, etchant, by-product or radical that it may meet. Such reactions run where doses overlap, and are only analogues of those on a surface. The reaction was listed by rule, so the same pair may react faster in another way, and its molecules may never have been made. Each is taken as a monomer, though some, such as BH3 and many of Al's, dimerise. Formulas show which atoms are joined, and no multiple bonds.", "method": {"program": "PySCF 2.15.1, in Gaussian basis sets with density fitting. Elements beyond Kr have scalar-relativistic core potentials, and lighter ones no relativity.", "search": "The learned potential OrbMol-v2 searched each molecule's shapes, conformers and spins. It sought the path from random guesses with the bonds half made, and by drawing the free molecules together, and followed each saddle down on both sides. Isomers of one complex are taken to interconvert freely.", "structures": "The lowest few forms of each molecule and the lowest path's saddles were relaxed in ωB97X-D3(BJ), in def2-TZVP with def2-SVP on C and H. So were that path's intermediates, and the reactants' complex and the deepest one where the potential binds them by over 34 kJ/mol, in one whole spin. That functional also gave the harmonic vibrations (by finite differences), the dipoles, the Mayer bond orders and the Hirshfeld charges, whose free atoms are spherical, spin-restricted Hartree–Fock ones.", "energies": "Single points on those structures in def2-TZVPD, with no counterpoise correction. ωB97M-V is the main method, and each molecule has the spin that is lowest in it. Open shells are unrestricted, and so is a singlet saddle, pair's complex or molecule with a partly filled d shell, where ωB97X-D3(BJ) finds that lower. Those states were tested for stability only in that functional, from which the others start. The d⁰ molecules of Cr, Ru and Os were tested too, unless a doubt says otherwise, but are taken as open shells only where all four functionals prefer that by 8 kJ/mol or more, since exact exchange favours it. Other singlet molecules are restricted and untested. r²SCAN has no exact exchange, and usually puts barriers too low. Spin–orbit coupling is left out, but for the levels of free O, OH and halogen atoms, which are from separate first-order PBE0 runs in our DFT code.", "CCSD(T)": "On restricted Hartree–Fock orbitals with a frozen core, in def2-TZVPP, plus MP2's change on going to def2-QZVPP. It isn't extrapolated to a complete basis. Transition metals' outer s and p shells, and the d shells of Ga to Br and In to I, are correlated in these valence bases with no counterpoise correction, which overbinds their saddles and complexes (by up to 26 kJ/mol, or 39%, in a few tests in MP2).", "thermal_terms": "Ideal gases at 1 bar, of rigid rotors with unscaled harmonic vibrations, each in one conformer. The entropy of modes under about 100 cm⁻¹ is damped by Grimme's formula. All the methods share these terms.", "rates": "Transition-state theory from the free reactants over each saddle, with Eckart's tunnelling. That is in series with their meeting, as hard spheres 5 Å across, and with the products' parting, by detailed balance with such a meeting (or for a single product, with its falling apart at kT/h). They're forward rates, in the limit of high pressure, with any complex in a steady state. An error of 10 kJ/mol changes one eightfold at 300 °C. The shared entropies' error can be tenfold too, and isn't in the spread."}, "known_errors": ["Against measurements on small molecules, ωB97M-V missed three of our five marks. Its reaction enthalpies are off by 7 kJ/mol on average (8%) in 27 cases with no transition metal, which passed, and by 20 (24%) in 14 with one, which missed. Its 16 rates of abstraction are off threefold on average, which passed. Its 12 other rates are off twentyfold, and their changes between like cases by 106%, which missed. The worst are its only two of transition metals: Ti(NMe2)4 with NH3 is ten million times too slow, for no known reason, and Fe(CO)4 with H2, which changes spin, 20,000 times too fast. Its 20 activation energies are off by 7 kJ/mol (42%), which missed. In that order CCSD(T), which lacks that Ti case, is off by 6%, 16%, elevenfold, eightfold and 21%. Four more cases have no calculated rate. Nearly all the rates are of silanes and germanes, and none is of Mo, W, Ru, Rh or Ir, nor of an exchange between centres, a silylation, an addition to an oxo or a transfer of O.", "In 47 random cases with a rate, most of them small, a separate search from other random starts gave one over ten times higher in 1 (2%), by 300,000 times, and over ten times lower in 2.", "DFT refines only the potential's lowest saddle for a stage, unless that fails. "], "molecules": {"TaH2Br3": {"spin": "singlet", "reacting_bonds": ["Ta–Br 2.41 Å, order 1.18"], "charges_e": ["Ta +0.48"], "dipole_D": 0.52, "symmetry_number": 2}, "SiH4": {"spin": "singlet", "reacting_bonds": ["Si–H 1.48 Å, order 0.96"], "charges_e": ["Si +0.29"], "dipole_D": 0.0, "symmetry_number": 12}, "TaH3Br2": {"spin": "singlet", "reacting_bonds": ["Ta–H 1.74 Å, order 0.97"], "charges_e": ["Ta +0.46"], "dipole_D": 1.37, "symmetry_number": 2}, "SiH3Br": {"spin": "singlet", "reacting_bonds": ["Si–Br 2.21 Å, order 1.13"], "charges_e": ["Si +0.31"], "dipole_D": 1.37, "symmetry_number": 3}}, "reaction_enthalpy_at_298_K_kJ_mol": {"ωB97M-V": 63.0, "PW6B95-D3(BJ)": 77.2, "PBE0-D3(BJ)": 72.3, "r²SCAN-D4": 80.3, "CCSD(T)": 70.7, "range": "17.3 kJ/mol, 24% of their mean size", "signs": "agree"}, "of_which_zero_point_kJ_mol": -1.4, "reaction_entropy_at_298_K_J_mol_K": 27.7, "ωB97M-V_reaction_free_energy_at_1_bar_kJ_mol": {"100 °C": 52.2, "200 °C": 48.7, "300 °C": 45.0, "400 °C": 41.1}, "paths": [{"whole_spin": "singlet", "tries": 192, "path": "The lowest found. A lower one may exist.", "stages": [{"saddle_between": "the reactants' complex and the products' complex, by descents in DFT", "imaginary_mode_cm-1": "211i", "enthalpy_over_the_free_reactants_at_298_K_kJ_mol": {"ωB97M-V": 75.8, "PW6B95-D3(BJ)": 73.5, "PBE0-D3(BJ)": 69.3, "r²SCAN-D4": 80.2, "CCSD(T)": 74.9, "range": "10.9 kJ/mol, 15% of their mean size", "signs": "agree"}, "of_which_zero_point_kJ_mol": 7.1, "entropy_at_298_K_J_mol_K": -144.3, "parting": ["Ta–Br 2.63 Å, order 0.59", "Si–H 1.75 Å, order 0.35"], "forming": ["Ta–H 1.81 Å, order 0.53", "Si–Br 2.44 Å, order 0.69"], "other_bonds_between_the_two": ["Ta–Si 3.22 Å, order 0.23"], "charge_on_the_first_reactants_atoms_e": 0.03, "structure_Å": "Ta 0.00 0.00 0.00; Br -1.73 0.93 1.37; Br 2.23 -0.47 -1.32; Br -0.73 -2.22 -0.72; H 1.14 -0.02 1.31; H -0.19 1.19 -1.25; Si 2.76 1.64 -0.22; H 1.04 1.47 0.07; H 2.80 1.99 1.22; H 4.19 1.33 -0.51; H 2.37 2.73 -1.14"}]}], "rates": {"°C": [100, 200, 300, 400], "log10_rate_constant_cm3_per_molecule_and_s": {"ωB97M-V": [-24.6, -22.2, -20.6, -19.5], "PW6B95-D3(BJ)": [-24.3, -22.0, -20.4, -19.3], "PBE0-D3(BJ)": [-23.7, -21.5, -20.0, -19.0], "r²SCAN-D4": [-25.2, -22.7, -21.0, -19.8], "CCSD(T)": [-24.5, -22.1, -20.6, -19.4], "range": [1.5, 1.2, 1.0, 0.8]}, "ωB97M-V_log10_chance_per_collision": [-15.2, -12.9, -11.3, -10.2], "ωB97M-V_limited_at_300_°C_by": "a saddle", "ωB97M-V_tunnelling_factor_at_the_highest_saddle": [1.0, 1.0, 1.0, 1.0]}, "run_times": ["search over shapes, conformers and spins, with the learned potential OrbMol-v2, 4 runs (5 to 6 atoms): 13 to 24 s each on 4 vCPUs (AMD EPYC, Intel Xeon).", "ωB97X-D3(BJ) relaxations and vibrations, and single points in four functionals, in PySCF, 4 runs (6 atoms): 162 to 415 s each on 8 vCPUs (AMD EPYC, Intel Xeon).", "search for forms with the ligands in other places, with the learned potential OrbMol-v2, 2 runs (6 atoms): 25 to 31 s each on 4 vCPUs (AMD EPYC).", "ωB97X-D3(BJ) relaxations and vibrations, and single points in four functionals, in PySCF, 2 runs (5 atoms): 24 to 60 s each on 4 vCPUs (AMD EPYC).", "search for a reaction's path, with the learned potential OrbMol-v2, 2 runs (11 atoms): 210 to 461 s each on 16 vCPUs (AMD EPYC).", "ωB97X-D3(BJ) saddle search and vibrations, and single points in four functionals, in PySCF (11 atoms): 2,505 s on 8 vCPUs (Intel Xeon).", "CCSD(T) in a triple-zeta basis, and MP2 in that and a quadruple-zeta one, in PySCF (11 atoms): 4,243 s on 32 vCPUs (AMD EPYC).", "CCSD(T) in a triple-zeta basis, and MP2 in that and a quadruple-zeta one, in PySCF (6 atoms): 317 s on 16 vCPUs (AMD EPYC).", "CCSD(T) in a triple-zeta basis, and MP2 in that and a quadruple-zeta one, in PySCF, 2 runs (5 atoms): 31 to 38 s each on 4 vCPUs (AMD EPYC).", "CCSD(T) in a triple-zeta basis, and MP2 in that and a quadruple-zeta one, in PySCF (6 atoms): 277 s on 8 vCPUs (AMD EPYC)."]}